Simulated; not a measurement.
{"property": "local vibrational modes of a defect", "host": "4H-SiC", "formula": "SiC", "defect": "B on a site of Si paired with a vacancy of C", "symbol": "B_Si–v_C", "charge": "+1", "space_group_of_the_host": "P6_3mc", "series": ["Local modes of B on a site of Si paired with another defect, in 4H-SiC", "Local modes of B_Si–v_C in 4H-SiC, by charge", "Local modes of B_Si–v_C(+1) across hosts"], "method": "Every value is calculated by DFT, and not measured, in the plane-wave PAW program VASP 6.6.1, and is in the meta-GGA r²SCAN unless it's under another method's name. The cell has 96 sites, on the lattice of r²SCAN in our DFT code, with one mean-value k-point, a cutoff of 500 eV and the PAW files B_GW, C_GW_new and Si. Its charge has a uniform background, and its forces no correction for that. Each run began with a rough one in PBEsol, from neutral atoms, whose mismatch in charge can set off a BRMIX warning there. The form and spin that it starts from were the lowest at this charge in HSE06, in a search of many sites, shapes and spins in our DFT code, on an earlier build, in which this charge is stable for some Fermi levels. That leaves out states whose carrier spreads into the host's bands. Such a search misses a lower form in about 4% of cases. r²SCAN relaxed that start, and moved the light atom (B#1) by ±0.02 Å along three axes. The other force constants began as the perfect supercell's in r²SCAN, with guessed springs for new bonds. Those that a local mode needs were then calculated, by further moves along it, until at least 95% of it lay along calculated moves. That analysis is by our own code. To compare methods, the screened hybrid HSE06 and the GGAs PBEsol and RPBE were each set to relax the defect in that cell, and to move it there along the highest of those modes, up to three (only the highest of a degenerate set), allowing for a small change in their shape. All keep that one lattice. Each method's own would change its values. There is no dispersion term, spin–orbit coupling, temperature or zero-point expansion of the lattice.", "lab_check": "For modes of heavier atoms, r²SCAN passed a check against 45 measured lines in semiconductors, with none in an oxide. It found no mode for one. Its harmonic values of the rest were 2.0% off on average and 9% at worst, and its changes between defects in one host were 8% off, with the right sign in 269 of the 270 that were over 3%. HSE06 was about 2% off, and PBEsol and RPBE 3 to 4% too low. Over both H and heavier atoms, 45 isotope shifts were 4.6% off. Most of the measured lines were read in abstracts, reviews and tables, and no mode in a gap of the host's bands was among them.", "known_error": "In 95 defects in oxides, nitrides and other crystals with wide gaps, a cell of about twice this size changed local modes by 0.5% on average and 2.6% at most, but for one that relaxed otherwise. A 2×2×2 k-mesh changed those of about 120 defects by 0.2% on average and 3% at most. Harder PAW files at 950 eV changed 115 defects' modes by 0.5% on average and 7% at most. Moving every atom changed three defects' by at most 0.2%. A mode near a band's edge can count as local in one cell and not in another, and one can be missed if it's weakly localised, above all in a gap, or if it lies mostly on a displaced neighbour. Under 1,000 cm⁻¹ HSE06's values, which come from its forces, are now and then rough. ", "definitions": "A local mode here lies outside the perfect crystal's phonon bands (over 1% above their top, or in a gap and 2.5% clear of them), and has at least 30% of its kinetic energy on the light atoms and their neighbours. The defect's other atoms may have modes of their own, which are given apart, and only where they were calculated and lie over 2% above the bands. The point group is that of the atoms within about 3 Å of the defect, to 0.05 Å. Modes that it makes degenerate are given as one, at their mean, since the cell's shape and its k-points can split them, and can lower the point group too. Wavenumbers are harmonic unless they're called anharmonic, and are for each element's commonest isotope. Whether a mode shows in infrared absorption or Raman scattering isn't calculated. A light atom's force constants and own wavenumbers are with every other atom held, along its three principal axes, and aren't lines of a spectrum. Its quartiles are those of the wavenumbers among which its kinetic energy along that axis is shared once all atoms move. Inside the host's bands these are rough, since they rest mostly on the perfect crystal's force constants, and are no sharp lines. A small v is a vacancy.", "structure_in_r²SCAN": {"shape": "One B lies 0.45 Å from a 4-fold site of Si, with 3 C at 1.64 Å. A 4-fold site of C is empty, 2.35 Å from the B.", "point_group": "C3v", "atoms_Å": {"B#1": "0.000 0.000 0.000", "C#2": "0.002 1.628 -0.165", "C#3": "-1.411 -0.816 -0.166", "C#4": "1.414 -0.817 -0.167", "C#5": "3.042 0.011 2.336", "C#6": "1.531 2.631 2.337", "C#7": "-1.513 -2.641 2.337", "C#8": "-3.042 0.008 2.343"}, "largest_force_left_eV/Å": 0.004}, "electrons_in_r²SCAN": {"net_spin_μB": 0, "least_gap_within_one_spin_at_the_k_point_eV": 2.51, "energies_of_other_net_spins_above_it_unrelaxed_eV": {"2 μB": 2.39}}, "top_of_the_host's_phonon_bands_in_r²SCAN": "956 cm⁻¹, from the force constants of a perfect cell of 160 sites. Those lack the long-range field of the longest longitudinal optical waves, which may lie higher, or in a gap. Without that field a gap among the optical bands can also close, and a mode in it then isn't listed.", "local_modes": [{"r²SCAN_wavenumber_cm⁻¹": 692, "degeneracy": 2, "split_in_this_cell_into_cm⁻¹": [692, 691], "lies": "in the gap between the host's phonon bands, from 627 to 740 cm⁻¹", "motion": "It's mostly a motion of other atoms, with under a tenth of its kinetic energy on B#1.", "shares_of_its_kinetic_energy": {"C#2": 0.15, "C#3": 0.14, "C#4": 0.14, "B#1": 0.06, "C#5": 0.04, "C#7": 0.04, "C#8": 0.04, "C#6": 0.03}, "isotopes_in_r²SCAN": [{"change": "¹⁰B in place of ¹¹B at B#1", "wavenumber_cm⁻¹": 694, "shift_cm⁻¹": 2.0}], "by_method_cm⁻¹": {"r²SCAN": 692, "HSE06": 697, "PBEsol": 684, "RPBE": 687}, "methods'_range_as_%_of_their_mean": 1.9}], "light_atoms_in_r²SCAN": [{"atom": "B#1", "neighbours_Å": {"C#2": 1.637, "C#3": 1.638, "C#4": 1.641}, "principal_axes": [{"axis": "-0.36 -0.93 0.00", "force_constant_eV/Å²": 22.8, "own_wavenumber_cm⁻¹": 750, "quartiles_cm⁻¹": [530, 750, 950]}, {"axis": "-0.93 0.36 0.00", "force_constant_eV/Å²": 22.4, "own_wavenumber_cm⁻¹": 744, "quartiles_cm⁻¹": [530, 750, 940]}, {"axis": "0.00 0.00 1.00", "force_constant_eV/Å²": 14.9, "own_wavenumber_cm⁻¹": 606, "quartiles_cm⁻¹": [550, 580, 630]}]}], "bonds_by_method_Å": {"mean from B#1 to C#2, C#3 and C#4": {"r²SCAN": 1.639, "HSE06": 1.637, "PBEsol": 1.631, "RPBE": 1.632}}, "host_crystal": {"primitive_cell_Å": ["3.0779 0.0000 0.0000", "-1.5390 2.6655 0.0000", "0.0000 0.0000 10.0772"], "supercell_matrices": {"96 sites": [[4, 2, 0], [-2, 2, 0], [1, 2, 1]]}}, "run_times": ["r²SCAN relaxation, force constants and local modes, in VASP, in the small cell (95 atoms): 2,144 s on 16 vCPUs (AMD EPYC).", "HSE06 relaxation and displacements, in VASP, in the small cell (95 atoms): 454 s on 32 vCPUs (AMD EPYC).", "PBEsol relaxation and displacements, in VASP, in the small cell (95 atoms): 129 s on 16 vCPUs (Intel Xeon).", "RPBE relaxation and displacements, in VASP, in the small cell (95 atoms): 260 s on 16 vCPUs (AMD EPYC).", "r²SCAN single point at another spin, in VASP, in the small cell (95 atoms): 156 s on 16 vCPUs (AMD EPYC)."]}